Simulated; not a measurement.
{"material": "I4/mmm Sr₄As₂O(001) on Ia-3 Sc₂O₃(100)", "family": "junctions of semiconductors and insulators", "design": {"substrate": "Sc2O3", "film": "Sr4As2O", "fit": 1}, "method": "One abrupt interface between two stoichiometric slabs in vacuum, at 0 K, with the film strained to the substrate. Indices are on the axes of each space group's standard setting. Each crystal was relaxed beforehand in r²SCAN+rVV10 in VASP. The learned potential PET-MAD ranked its faces and endings, and with D3 chose the arrangement, and but for magnetic metals and some other magnets set the film's thinning and inner displacements and each slab's far face, which DFT holds as they are. r²SCAN+rVV10 in our DFT code (PAW, 480 eV, dipole correction) relaxed up to 6 Å on each side of the interface, and the same atoms of each slab alone, for up to three pairs of endings. The values are those of the pair with the highest work of separation less the cost of its two cuts, which is the potential's less what the bare slabs gain in DFT. Band edges are those of the unstrained bulk crystals in HSE06, plus any spin–orbit shift from r²SCAN in VASP, lined up by the atoms' potentials in each slab's middle, and followed to the interface along any field there.", "check_against_measurements": {"summary": "The valence offsets were compared with published measurements on 103 pairs, whatever face was measured, and the conduction offsets on 40, many of them derived from measured gaps. They were 0.91 and 0.93 eV off (root mean square). Half of the valence offsets were within 0.38 eV, but 19 missed by over 1 eV, and the worst by 3.9 eV. Sorted afterwards, those with a face that is said to be made neutral by a partly filled plane, or with a warning of a field, did no better than predicting no change, and those with a gap of over 6 eV were about 1.2 eV off. The work and the dipole are unchecked. About a fifth of the library was added after this comparison: most of its magnets, ordered alloys and semimetals, every crystal of over 24 atoms, and those with Pr, Nd or a noble gas.", "properties": {"valence offset": {"bar": "missed, with a mean error in a change of 0.92 eV, against a bar of 0.35 and 1.76 for predicting no change", "least_change_taken_as_resolved": "0.95 eV"}, "conduction offset": {"bar": "missed, with a mean error in a change of 0.70 eV, against a bar of 0.35 and 1.42 for predicting no change", "least_change_taken_as_resolved": "0.95 eV"}}}, "known_limit": "Our DFT code often warns that a k-mesh, which is shifted off Γ, lacks the crystal's symmetry. For 107 bulk crystals with that warning, the HSE06 gaps were within 0.1 eV of VASP's. Its effect on the slabs is untested.", "warnings": ["Only those faces of Sc₂O₃ that have small cells were tried, so it may have one of lower energy.", "Nothing tests how far the two crystals would react in time, or whether this interface could be grown. Other faces, endings or oxygen contents can give very different values."], "caution": "Some of these results are doubtful; see the notes after them.", "substrate": {"formula": "Sc2O3", "space_group": "Ia-3", "lattice_lengths_A": [9.841, 9.841, 9.841], "face": "(100)", "cells_in_the_ending": 1, "outer_planes_before_relaxing": "O, Sc₂ at 1.2 Å, Sc₂ at 1.5 Å, O₇ at 2.3 Å (the cut goes through a plane of O₈, and leaves it partly filled, with O)", "on_the_relaxed_bare_face": "each element's outermost atom lies at a depth of 0.0 Å for O and 1.2 Å for Sc", "hse06_gap_eV": 5.69, "r2scan_rvv10_gap_without_spin_orbit_coupling_eV": 4.42, "spin_orbit_coupling_included": false, "bare_ionisation_energy_eV": 6.22, "bare_electron_affinity_eV": 0.53}, "film": {"formula": "Sr4As2O", "space_group": "I4/mmm", "lattice_lengths_A": [4.839, 4.839, 16.302], "face": "(001)", "cells_in_the_ending": 1, "outer_planes_before_relaxing": "Sr, As at 0.6 Å, Sr₂O at 2.8 Å", "on_the_relaxed_bare_face": "each element's outermost atom lies at a depth of 0.0 Å for Sr, 0.5 Å for As and 2.6 Å for O", "note": "The lattice lengths are the unstrained crystal's, and the bare levels the strained film's.", "hse06_gap_eV": 1.75, "r2scan_rvv10_gap_without_spin_orbit_coupling_eV": 1.52, "spin_orbit_coupling_included": true, "bare_ionisation_energy_eV": 3.82, "bare_electron_affinity_eV": 2.07}, "fit": "4 cells of Sr₄As₂O(001) on 1 of Sc₂O₃(100), with [100] along [001], in 96.9 Å² and 244 atoms; the film is strained by +1.7% and +1.7% in the plane and −0.6% along its normal", "values": {"valence_offset_eV": 4.14, "conduction_offset_eV": 0.2, "work_of_separation_J_per_m2": 1.55, "shortest_distance_across_A": 2.34, "interface_dipole_eV": 1.74, "alignment": "staggered (type II), with the lower conduction edge in Sc₂O₃ and the higher valence edge in Sr₄As₂O"}, "standard_errors": {"valence_offset_eV": 0.05, "conduction_offset_eV": 0.05, "interface_dipole_eV": 0.05}, "definitions": {"valence_offset_eV": "The film's valence edge less the substrate's.", "conduction_offset_eV": "The film's conduction edge less the substrate's.", "work_of_separation_J_per_m2": "The energy to part the interface into two relaxed slabs, with the film still strained.", "shortest_distance_across_A": "The shortest distance between an atom of the substrate and one of the film.", "interface_dipole_eV": "How far joining raises the film's levels against the substrate's, from where a common vacuum level puts them.", "standard_errors": "Rough allowances for tied endings, a field in a slab, charge in r²SCAN's bands or a semimetal's gap on the k-mesh. They aren't statistical, and leave out the method's own error."}, "search": ["the learned potential PET-MAD, with D3's dispersion, relaxed 32 placings of 2 pairs of endings, and has a work of separation of 1.76 J/m² for this one", "Sc₂O₃ ends, before relaxing and in one cell of its face, in O, Sc₂ at 1.2 Å, Sc₂ at 1.5 Å, O₇ at 2.3 Å (the cut goes through a plane of O₈, and leaves it partly filled, with O)", "Sr₄As₂O ends, before relaxing and in one cell of its face, in Sr, As at 0.6 Å, Sr₂O at 2.8 Å"], "other_endings": ["in the same DFT with Sc₂O₃ ending in O₂, Sc₂ at 1.2 Å, Sc₂ at 1.5 Å, O₆ at 2.3 Å (the cut goes through a plane of O₈, and leaves it partly filled, with O₂), which ranks 0.07 J/m² behind: valence offset +4.06 eV, conduction offset +0.12 eV, dipole −0.02 eV and work of separation 1.38 J/m², with a bare ionisation energy of 7.90 eV for Sc₂O₃ and Sr–O nearest across (its joined cell's furthest atom, of Sr, moved 2.02 Å; less sure, for a rearranged joined cell and the start of a reaction or of mixing)"], "bonding": "shortest distance across 2.34 Å (Sr–O, the film's atom first); contacts within 1.17 times their covalent radii and 0.7 Å of both atoms' shortest: Sr–O 11.4 per nm² at 2.34–3.03 Å, As–Sc 5.2 per nm² at 2.68–3.22 Å", "structure": {"cell_A": [[9.841, 0.0, 0.0], [0.0, 9.841, 0.0], [0.0, 0.0, 57.6]], "symbols": "O Sc Sc Sc Sc O O O O O O O O O O O Sc Sc Sc Sc Sc Sc Sc Sc O O O O O O O O O O O O Sc Sc Sc Sc Sc Sc Sc Sc O O O O O O O O O O O O Sc Sc Sc Sc Sc Sc Sc Sc O O O O O O O O O O O O Sc Sc Sc Sc Sc Sc Sc Sc O O O O O O O O O O O O Sc Sc Sc Sc Sc Sc Sc Sc O O O O O O O O O O O O Sc Sc Sc Sc Sc Sc Sc Sc O O O O O O O O O O O O Sc Sc Sc Sc Sc Sc Sc Sc O O O O O O O O O O O Sc Sc Sc Sc O Sr As Sr Sr O As Sr Sr As Sr Sr O As Sr Sr As Sr Sr O As Sr Sr As Sr Sr O As Sr Sr As Sr Sr O As Sr Sr As Sr Sr O As Sr Sr As Sr Sr O As Sr Sr As Sr Sr O As Sr Sr As Sr Sr O As Sr Sr As Sr Sr O As Sr Sr As Sr Sr O As Sr Sr As Sr Sr O As Sr", "substrate_atoms": 160, "positions_from_the_learned_potential_A": [[8.39, 6.14, 7.03], [4.57, 7.18, 8.22], [9.37, 7.32, 8.19], [2.41, 0.12, 8.55], [7.64, 4.93, 8.41], [1.34, 8.16, 8.74], [8.88, 3.5, 9.1], [6.15, 6.56, 9.01], [3.66, 1.53, 9.04], [3.5, 5.94, 9.13], [8.45, 8.69, 9.19], [6.58, 0.97, 9.23], [6.22, 3.91, 9.49], [1.18, 1.06, 9.65], [8.75, 6.11, 9.69], [3.91, 8.7, 9.24], [7.35, 7.49, 10.49], [7.42, 2.4, 10.2], [2.57, 2.32, 10.53], [2.43, 7.29, 10.42], [5.1, 0.45, 10.24], [9.69, 4.53, 10.59], [9.76, 9.53, 10.48], [5.03, 5.15, 10.43], [8.8, 1.18, 11.41], [3.89, 3.72, 11.37], [5.93, 8.7, 11.37], [1.1, 6.07, 11.34], [3.43, 1.04, 11.74], [1.53, 8.73, 11.65], [6.45, 6.02, 11.72], [8.31, 3.84, 11.79], [3.75, 6.43, 11.8], [6.11, 1.56, 11.8], [8.65, 8.36, 11.89], [1.2, 3.4, 11.7], [2.49, 4.91, 12.52], [7.33, 0.06, 12.54], [9.48, 2.44, 12.89], [0.35, 7.39, 12.89], [5.26, 7.39, 12.87], [4.62, 2.43, 12.89], [7.37, 4.92, 13.25], [2.47, 9.83, 13.22], [6.09, 3.4, 13.94], [3.75, 8.32, 13.94], [1.17, 1.52, 13.94], [8.67, 6.44, 13.94], [6.44, 8.78, 14.04], [8.32, 1.07, 14.04], [3.4, 3.85, 14.04], [1.52, 5.99, 14.04], [1.07, 8.67, 14.4], [5.99, 6.09, 14.4], [3.85, 1.17, 14.4], [8.78, 3.75, 14.4], [2.46, 2.46, 15.33], [2.46, 7.38, 15.33], [7.38, 7.38, 15.33], [7.38, 2.46, 15.33], [0.0, 5.27, 15.33], [4.92, 9.49, 15.33], [4.92, 4.57, 15.33], [0.0, 0.35, 15.33], [3.85, 6.09, 16.27], [8.78, 8.67, 16.27], [1.07, 3.75, 16.27], [5.99, 1.17, 16.27], [8.32, 5.99, 16.62], [6.44, 3.85, 16.62], [1.52, 1.07, 16.62], [3.4, 8.78, 16.62], [8.67, 1.52, 16.73], [1.17, 6.44, 16.73], [3.75, 3.4, 16.73], [6.09, 8.32, 16.73], [7.38, 0.0, 17.44], [2.46, 4.92, 17.44], [4.57, 7.38, 17.79], [5.27, 2.46, 17.79], [0.35, 2.46, 17.79], [9.49, 7.38, 17.79], [2.46, 0.0, 18.15], [7.38, 4.92, 18.15], [1.17, 8.32, 18.86], [8.67, 3.4, 18.86], [6.09, 6.44, 18.86], [3.75, 1.52, 18.86], [1.52, 3.85, 18.96], [3.4, 5.99, 18.96], [8.32, 8.78, 18.96], [6.44, 1.07, 18.96], [5.99, 3.75, 19.32], [1.07, 1.17, 19.32], [8.78, 6.09, 19.32], [3.85, 8.67, 19.32], [7.38, 7.38, 20.25], [7.38, 2.46, 20.25], [2.46, 2.46, 20.25], [2.46, 7.38, 20.25], [4.92, 0.35, 20.25], [0.0, 4.57, 20.25], [0.0, 9.49, 20.25], [4.92, 5.27, 20.25], [8.78, 1.17, 21.19], [3.85, 3.75, 21.19], [5.99, 8.67, 21.19], [1.07, 6.09, 21.19], [3.4, 1.07, 21.54], [1.52, 8.78, 21.54], [6.44, 5.99, 21.54], [8.32, 3.85, 21.54], [3.75, 6.44, 21.65], [6.09, 1.52, 21.65], [8.67, 8.32, 21.65], [1.17, 3.4, 21.65], [2.48, 4.9, 22.29], [7.36, 0.02, 22.32], [9.48, 2.46, 22.65], [0.37, 7.4, 22.67], [5.26, 7.38, 22.7], [4.56, 2.42, 22.68], [7.36, 4.94, 23.08], [2.48, 9.81, 23.03], [6.08, 3.41, 23.81], [3.76, 8.29, 23.81], [1.17, 1.47, 23.65], [8.69, 6.44, 23.92], [6.43, 8.81, 23.86], [8.26, 1.12, 23.89], [3.37, 3.77, 23.83], [1.58, 6.0, 23.78], [1.06, 8.64, 24.21], [6.0, 6.13, 24.35], [3.89, 1.12, 24.22], [8.73, 3.77, 24.23], [2.46, 2.35, 25.1], [2.51, 7.36, 25.2], [7.42, 7.63, 25.08], [7.41, 2.49, 25.15], [0.22, 5.19, 24.92], [4.81, 9.42, 25.28], [4.79, 4.52, 25.07], [0.02, 0.35, 25.04], [3.55, 5.8, 25.96], [8.78, 8.84, 26.15], [1.09, 3.64, 25.94], [5.99, 1.2, 26.23], [6.32, 4.01, 26.63], [1.49, 0.91, 26.27], [3.47, 8.59, 26.54], [8.7, 1.73, 26.64], [0.92, 6.37, 26.43], [3.65, 3.25, 26.63], [6.19, 8.43, 26.53], [7.44, 0.06, 27.25], [2.08, 4.91, 27.31], [5.24, 2.56, 27.5], [0.68, 2.19, 27.56], [0.74, 3.95, 28.51], [4.63, 4.03, 50.57], [7.09, 1.55, 50.05], [4.63, 1.56, 47.88], [7.09, 4.02, 47.88], [4.63, 4.02, 47.98], [7.09, 1.56, 45.66], [9.55, 8.94, 45.05], [7.09, 1.56, 42.55], [4.63, 4.02, 41.94], [7.09, 4.02, 39.75], [4.63, 1.56, 39.75], [7.09, 1.56, 39.75], [4.63, 4.02, 37.56], [7.09, 1.56, 36.95], [4.63, 4.02, 34.45], [7.09, 1.56, 33.84], [4.51, 1.62, 31.75], [7.06, 3.96, 31.78], [4.61, 4.02, 31.98], [6.85, 1.63, 29.51], [0.78, 8.33, 27.9], [9.56, 4.03, 50.57], [2.17, 1.55, 50.05], [9.55, 1.56, 47.88], [2.17, 4.02, 47.88], [9.55, 4.02, 47.98], [2.17, 1.56, 45.66], [4.63, 8.94, 45.05], [2.17, 1.56, 42.55], [9.55, 4.02, 41.94], [2.17, 4.02, 39.75], [9.55, 1.56, 39.75], [2.17, 1.56, 39.75], [9.55, 4.02, 37.56], [2.17, 1.56, 36.95], [9.55, 4.02, 34.45], [2.17, 1.56, 33.84], [9.61, 1.55, 31.62], [2.1, 4.01, 31.12], [9.52, 4.02, 31.89], [2.17, 1.18, 29.56], [4.37, 9.15, 28.96], [4.63, 8.95, 50.57], [7.09, 6.47, 50.05], [4.63, 6.48, 47.88], [7.09, 8.94, 47.88], [4.63, 8.94, 47.98], [7.09, 6.48, 45.66], [9.55, 4.02, 45.05], [7.09, 6.48, 42.55], [4.63, 8.94, 41.94], [7.09, 8.94, 39.75], [4.63, 6.48, 39.75], [7.09, 6.48, 39.75], [4.63, 8.94, 37.56], [7.09, 6.48, 36.95], [4.63, 8.94, 34.45], [7.09, 6.48, 33.84], [4.7, 6.45, 31.75], [7.14, 9.02, 31.64], [4.66, 8.96, 31.78], [7.56, 7.05, 29.31], [8.26, 4.32, 28.26], [9.56, 8.95, 50.57], [2.17, 6.47, 50.05], [9.55, 6.48, 47.88], [2.17, 8.94, 47.88], [9.55, 8.94, 47.98], [2.17, 6.48, 45.66], [4.63, 4.02, 45.05], [2.17, 6.48, 42.55], [9.55, 8.94, 41.94], [2.17, 8.94, 39.75], [9.55, 6.48, 39.75], [2.17, 6.48, 39.75], [9.55, 8.94, 37.56], [2.17, 6.48, 36.95], [9.55, 8.94, 34.45], [2.17, 6.48, 33.84], [9.58, 6.49, 31.65], [2.16, 8.86, 31.8], [9.56, 8.95, 32.04], [2.72, 6.56, 29.47], [5.19, 6.49, 27.5]], "relaxed_positions_A": [[8.39, 6.14, 7.03], [4.57, 7.18, 8.22], [9.37, 7.32, 8.19], [2.41, 0.12, 8.55], [7.64, 4.93, 8.41], [1.34, 8.16, 8.74], [8.88, 3.5, 9.1], [6.15, 6.56, 9.01], [3.66, 1.53, 9.04], [3.5, 5.94, 9.13], [8.45, 8.69, 9.19], [6.58, 0.97, 9.23], [6.22, 3.91, 9.49], [1.18, 1.06, 9.65], [8.75, 6.11, 9.69], [3.91, 8.7, 9.24], [7.35, 7.49, 10.49], [7.42, 2.4, 10.2], [2.57, 2.32, 10.53], [2.43, 7.29, 10.42], [5.1, 0.45, 10.24], [9.69, 4.53, 10.59], [9.76, 9.53, 10.48], [5.03, 5.15, 10.43], [8.8, 1.18, 11.41], [3.89, 3.72, 11.37], [5.93, 8.7, 11.37], [1.1, 6.07, 11.34], [3.43, 1.04, 11.74], [1.53, 8.73, 11.65], [6.45, 6.02, 11.72], [8.31, 3.84, 11.79], [3.75, 6.43, 11.8], [6.11, 1.56, 11.8], [8.65, 8.36, 11.89], [1.2, 3.4, 11.7], [2.49, 4.91, 12.52], [7.33, 0.06, 12.54], [9.48, 2.44, 12.89], [0.35, 7.39, 12.89], [5.26, 7.39, 12.87], [4.62, 2.43, 12.89], [7.37, 4.92, 13.25], [2.47, 9.83, 13.22], [6.09, 3.4, 13.94], [3.75, 8.32, 13.94], [1.17, 1.52, 13.94], [8.67, 6.44, 13.94], [6.44, 8.78, 14.04], [8.32, 1.07, 14.04], [3.4, 3.85, 14.04], [1.52, 5.99, 14.04], [1.07, 8.67, 14.4], [5.99, 6.09, 14.4], [3.85, 1.17, 14.4], [8.78, 3.75, 14.4], [2.46, 2.46, 15.33], [2.46, 7.38, 15.33], [7.38, 7.38, 15.33], [7.38, 2.46, 15.33], [0.0, 5.27, 15.33], [4.92, 9.49, 15.33], [4.92, 4.57, 15.33], [0.0, 0.35, 15.33], [3.85, 6.09, 16.27], [8.78, 8.67, 16.27], [1.07, 3.75, 16.27], [5.99, 1.17, 16.27], [8.32, 5.99, 16.62], [6.44, 3.85, 16.62], [1.52, 1.07, 16.62], [3.4, 8.78, 16.62], [8.67, 1.52, 16.73], [1.17, 6.44, 16.73], [3.75, 3.4, 16.73], [6.09, 8.32, 16.73], [7.38, 0.0, 17.44], [2.46, 4.92, 17.44], [4.57, 7.38, 17.79], [5.27, 2.46, 17.79], [0.35, 2.46, 17.79], [9.49, 7.38, 17.79], [2.46, 0.0, 18.15], [7.38, 4.92, 18.15], [1.17, 8.32, 18.86], [8.67, 3.4, 18.86], [6.09, 6.44, 18.86], [3.75, 1.52, 18.86], [1.52, 3.85, 18.96], [3.4, 5.99, 18.96], [8.32, 8.78, 18.96], [6.44, 1.07, 18.96], [5.99, 3.75, 19.32], [1.07, 1.17, 19.32], [8.78, 6.09, 19.32], [3.85, 8.67, 19.32], [7.38, 7.38, 20.25], [7.38, 2.46, 20.25], [2.46, 2.46, 20.25], [2.46, 7.38, 20.25], [4.92, 0.35, 20.25], [0.0, 4.57, 20.25], [0.0, 9.49, 20.25], [4.92, 5.27, 20.25], [8.78, 1.17, 21.19], [3.85, 3.75, 21.19], [5.99, 8.67, 21.19], [1.07, 6.09, 21.19], [3.4, 1.07, 21.54], [1.52, 8.78, 21.54], [6.44, 5.99, 21.54], [8.32, 3.85, 21.54], [3.75, 6.44, 21.65], [6.09, 1.52, 21.65], [8.67, 8.32, 21.65], [1.17, 3.4, 21.65], [2.48, 4.9, 22.31], [7.37, 0.02, 22.34], [9.47, 2.47, 22.69], [0.37, 7.4, 22.7], [5.27, 7.38, 22.73], [4.57, 2.43, 22.71], [7.36, 4.94, 23.11], [2.48, 9.81, 23.06], [6.09, 3.4, 23.82], [3.76, 8.29, 23.81], [1.17, 1.49, 23.66], [8.69, 6.44, 23.91], [6.45, 8.79, 23.86], [8.26, 1.13, 23.89], [3.38, 3.78, 23.83], [1.57, 5.99, 23.78], [1.06, 8.65, 24.2], [5.99, 6.11, 24.33], [3.9, 1.12, 24.21], [8.73, 3.77, 24.24], [2.47, 2.36, 25.12], [2.51, 7.36, 25.23], [7.43, 7.62, 25.11], [7.41, 2.48, 25.2], [0.22, 5.21, 24.97], [4.81, 9.43, 25.3], [4.81, 4.5, 25.12], [0.01, 0.37, 25.07], [3.58, 5.81, 25.97], [8.76, 8.82, 26.12], [1.11, 3.66, 25.92], [5.99, 1.19, 26.25], [6.35, 3.97, 26.62], [1.5, 0.93, 26.26], [3.46, 8.6, 26.53], [8.72, 1.68, 26.64], [0.95, 6.39, 26.42], [3.67, 3.25, 26.61], [6.18, 8.42, 26.51], [7.43, 0.0, 27.3], [2.1, 4.92, 27.32], [5.25, 2.54, 27.53], [0.67, 2.2, 27.57], [0.71, 3.97, 28.47], [4.59, 4.04, 50.61], [7.05, 1.57, 50.09], [4.59, 1.57, 47.92], [7.05, 4.03, 47.92], [4.59, 4.03, 48.02], [7.05, 1.57, 45.7], [9.51, 8.95, 45.09], [7.05, 1.57, 42.59], [4.59, 4.03, 41.98], [7.05, 4.03, 39.79], [4.59, 1.57, 39.79], [7.05, 1.57, 39.79], [4.59, 4.03, 37.6], [7.05, 1.57, 36.99], [4.59, 4.03, 34.49], [7.05, 1.57, 33.88], [4.49, 1.64, 31.81], [7.01, 3.95, 31.88], [4.57, 4.04, 32.03], [6.82, 1.66, 29.54], [0.81, 8.34, 27.92], [9.51, 4.04, 50.61], [2.13, 1.57, 50.09], [9.51, 1.57, 47.92], [2.13, 4.03, 47.92], [9.51, 4.03, 48.02], [2.13, 1.57, 45.7], [4.59, 8.95, 45.09], [2.13, 1.57, 42.59], [9.51, 4.03, 41.98], [2.13, 4.03, 39.79], [9.51, 1.57, 39.79], [2.13, 1.57, 39.79], [9.51, 4.03, 37.6], [2.13, 1.57, 36.99], [9.51, 4.03, 34.49], [2.13, 1.57, 33.88], [9.57, 1.55, 31.66], [2.07, 4.01, 31.19], [9.46, 4.05, 31.86], [2.13, 1.18, 29.57], [4.39, 9.16, 29.13], [4.59, 8.96, 50.61], [7.05, 6.49, 50.09], [4.59, 6.49, 47.92], [7.05, 8.95, 47.92], [4.59, 8.95, 48.02], [7.05, 6.49, 45.7], [9.51, 4.03, 45.09], [7.05, 6.49, 42.59], [4.59, 8.95, 41.98], [7.05, 8.95, 39.79], [4.59, 6.49, 39.79], [7.05, 6.49, 39.79], [4.59, 8.95, 37.6], [7.05, 6.49, 36.99], [4.59, 8.95, 34.49], [7.05, 6.49, 33.88], [4.6, 6.45, 31.85], [7.12, 9.02, 31.69], [4.62, 8.97, 31.71], [7.66, 7.25, 29.18], [8.25, 4.37, 28.4], [9.51, 8.96, 50.61], [2.13, 6.49, 50.09], [9.51, 6.49, 47.92], [2.13, 8.95, 47.92], [9.51, 8.95, 48.02], [2.13, 6.49, 45.7], [4.59, 4.03, 45.09], [2.13, 6.49, 42.59], [9.51, 8.95, 41.98], [2.13, 8.95, 39.79], [9.51, 6.49, 39.79], [2.13, 6.49, 39.79], [9.51, 8.95, 37.6], [2.13, 6.49, 36.99], [9.51, 8.95, 34.49], [2.13, 6.49, 33.88], [9.54, 6.51, 31.7], [2.11, 8.9, 31.86], [9.53, 8.96, 32.08], [2.75, 6.51, 29.47], [5.19, 6.53, 27.55]], "largest_force_eV_per_A": 0.073}, "notes_on_the_results": {"warnings": ["The slab of Sc₂O₃ carries a field, by which its levels are put 0.27 eV lower at the interface than in its middle. The values are less sure for that.", "Sc₂O₃'s bare levels, and so the dipole, are those of its partly filled plane, and may be far from a real surface's. So may the line-up, where the crystals hardly bond.", "The slab of Sr₄As₂O carries a field, by which its levels are put 0.22 eV higher at the interface than in its middle. The values are less sure for that.", "The joined cell has rearranged, moving an atom of Sr in Sr₄As₂O by 2.9 Å, and another search could end elsewhere.", "The crystals have begun to react or mix, and the values include that. These atoms have lost at least half of their shortest bonds to their own crystal, and are bonded to the other: 3 Sr of Sr₄As₂O (from O to O)."]}, "run_times": ["structure search with the learned potential PET-MAD and D3 (244 atoms): 793 s on 16 vCPUs (AMD EPYC).", "r²SCAN+rVV10 potentials and edges of a bulk crystal in our DFT code, 2 runs (7 to 40 atoms): 9 to 10 s each on 16 vCPUs (Intel Xeon).", "HSE06 band edges of a bulk crystal in our DFT code (40 atoms): 41 s on 60 vCPUs (AMD EPYC).", "HSE06 band edges of a bulk crystal in our DFT code (7 atoms): 8 s on 16 vCPUs (AMD EPYC).", "r²SCAN+rVV10 relaxation of a slab in our DFT code, 5 runs (84 to 244 atoms): 100 to 1,405 s each on 16 vCPUs (AMD EPYC, Intel Xeon).", "r²SCAN+rVV10 single point of a slab in our DFT code, 5 runs (84 to 244 atoms): 48 to 299 s each on 16 vCPUs (AMD EPYC, Intel Xeon)."]}